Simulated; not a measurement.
{"subject": "Segregation of S to the Σ17 (410)[001] symmetric tilt boundary of Cu (fcc)", "series": ["Guests at the Σ17 (410)[001] symmetric tilt boundary of Cu (fcc), in which the guest changes", "S at the grain boundaries of Cu (fcc), in which the boundary changes", "S at the Σ17 (410)[001] symmetric tilt boundary of fcc metals, in which the host changes"], "method": "Plane-wave PAW r²SCAN, at a cutoff of 450 eV, with no spin–orbit coupling, zero-point energy or entropy. The periodic cell has 162 sites and one guest for every 0.79 nm² of the boundary, 9.1 Å from its images. Its size is fixed, and its second boundary, whose atoms are held, is 12.0 Å away. The learned potential PET-MAD proposed forms at the boundary from 64 starts. r²SCAN relaxed 7 of those forms, mostly the likeliest to be lowest. The perfect crystal, in a cell of 108 sites, was searched likewise. The starts had the guest both on sites and in holes, and an atom that it replaces goes to the perfect crystal. A guest beside a vacancy wasn't tried, and a large one may lie lower there. Relaxations ran to 0.015 eV/Å, looser than the program's default, on 4 k-points with a Gaussian smearing of 0.25 eV. Each energy is a single point on 32 k-points, at a smearing of 0.15 eV, with a search for lower electronic states, extrapolated to no smearing. In those the program solves a few k-points and interpolates to the rest, which isn't its default, and the search's trials take a coarser mesh. The other cells' meshes are about as dense. The other methods are such single points on r²SCAN's lowest structures, scaled to their own volume of Cu: PBEsol (360 eV, lengths × 0.9964) and RPBE (360 eV, lengths × 1.0269). Neighbours are an element's atoms up to 1.25 times as far as its nearest. A segregation energy is a form's energy less that of the guest's lowest form in the perfect crystal, so a negative one means that the boundary binds it. Whether the guest would dissolve or precipitate isn't tested.", "known_errors": "In our tests on 14 cases in metals, twice the area moved the lowest segregation energy by 0.04 eV on average (6% of the mean size, and at most 0.20 eV), and the change in the work of separation by 0.05 eV on average (5% of the mean size, and at most 0.39 eV). Harder searches on other potentials found a form over 0.05 eV lower, in the bulk or at the boundary, in none of 40 random cases, and on the faces in 1 of 40.", "lab_check": "This sort missed its lab check, of segregation energies in metals. Differences between guests' enthalpies in one metal were off by 0.43 eV, or 139% of their measured size. The median of three of our higher-energy boundaries stood for a polycrystal. Ours is the lowest site's energy at 0 K, while a measurement is made hot, and averages over many sites.", "clean_boundary": {"method": "r²SCAN", "crystal": "fcc", "sigma": 17, "disorientation_deg": 28.07, "energy_J_m2": 0.984, "excess_volume_A": 0.25, "work_of_separation_J_m2": 2.79, "roomiest_hole_radius_A": 2.03, "roomiest_hole_radius_in_the_bulk_A": 1.79, "repeat_in_coincidence_cells": 1, "found_by": "A search of 1,750 trials on interatomic potentials, ranked by the learned PET-MAD, varied the grains' slide, the boundary's number of atoms and its repeat, at the crystal's composition. r²SCAN relaxed the lowest candidates, and this is the lowest of those that ended soundly, or the simplest that ties with it."}, "in_the_perfect_crystal": [{"form": "in place of Cu", "r²SCAN": {"site_without_the_guest": {"neighbours": "12 Cu at a mean 2.53 Å", "Voronoi_volume_A3": 11.4}, "guest_to_neighbours_A": {"Cu": [2.55, 2.55, 2.55, 2.56, 2.56, 2.56, 2.56, 2.56, 2.57, 2.57, 2.57, 2.57]}, "guest_Voronoi_volume_A3": 11.9, "largest_move_of_the_host_A": 0.04, "guest_Bader_charge_e": -0.75}}, {"form": "interstitial", "r²SCAN": {"nearest_site_of_the_clean_cell_A": 1.5, "guest_to_neighbours_A": {"Cu": [2.08, 2.12, 2.13, 2.14, 2.16, 2.23]}, "guest_Voronoi_volume_A3": 9.6, "largest_move_of_the_host_A": 0.58, "guest_Bader_charge_e": -0.8, "above_the_lowest_eV": 1.96}}], "at_the_boundary": [{"form": "in place of Cu, 1.1 Å from the plane", "such_places_per_nm2": 7.59, "r²SCAN": {"site_without_the_guest": {"neighbours": "10 Cu at a mean 2.48 Å", "Voronoi_volume_A3": 11.9}, "guest_to_neighbours_A": {"Cu": [2.27, 2.34, 2.37, 2.37, 2.41, 2.44, 2.59, 2.6]}, "guest_Voronoi_volume_A3": 12.4, "largest_move_of_the_host_A": 0.29, "guest_Bader_charge_e": -0.78, "segregation_energy_eV": -1.04}}, {"form": "near a site of Cu, whose atom it has pushed into a hole, 0.9 Å from the plane", "such_places_per_nm2": 7.59, "r²SCAN": {"site_without_the_guest": {"neighbours": "10 Cu at a mean 2.48 Å", "Voronoi_volume_A3": 11.9}, "guest_off_that_site_A": 0.81, "guest_to_neighbours_A": {"Cu": [2.26, 2.27, 2.3, 2.32, 2.4, 2.46, 2.51]}, "guest_Voronoi_volume_A3": 12.3, "largest_move_of_the_host_but_for_the_pushed_atom_A": 0.67, "guest_Bader_charge_e": -0.75, "segregation_energy_eV": -0.83}}, {"form": "in place of Cu, on the plane (the tightest site)", "such_places_per_nm2": 3.79, "r²SCAN": {"site_without_the_guest": {"neighbours": "10 Cu at a mean 2.42 Å", "Voronoi_volume_A3": 10.8}, "guest_to_neighbours_A": {"Cu": [2.36, 2.36, 2.37, 2.37, 2.37, 2.37, 2.39, 2.4, 2.72, 2.72]}, "guest_Voronoi_volume_A3": 10.9, "largest_move_of_the_host_A": 0.14, "guest_Bader_charge_e": -0.81, "segregation_energy_eV": -0.76}}, {"form": "near a site of Cu, whose atom it has pushed into a hole, on the plane", "such_places_per_nm2": 3.79, "r²SCAN": {"site_without_the_guest": {"neighbours": "14 Cu at a mean 2.78 Å", "Voronoi_volume_A3": 14.5}, "guest_off_that_site_A": 0.82, "guest_to_neighbours_A": {"Cu": [2.26, 2.26, 2.27, 2.35, 2.39]}, "guest_Voronoi_volume_A3": 13.2, "largest_move_of_the_host_but_for_the_pushed_atom_A": 0.29, "guest_Bader_charge_e": -0.71, "segregation_energy_eV": -0.64}}, {"form": "interstitial, 1.2 Å from the plane", "such_places_per_nm2": 7.59, "r²SCAN": {"nearest_site_of_the_clean_cell_A": 1.26, "guest_to_neighbours_A": {"Cu": [2.13, 2.23, 2.26, 2.26, 2.27, 2.52, 2.52]}, "guest_Voronoi_volume_A3": 11.0, "largest_move_of_the_host_A": 0.88, "guest_Bader_charge_e": -0.79, "segregation_energy_eV": -0.63}}, {"form": "in place of Cu, 0.8 Å from the plane (the roomiest site)", "such_places_per_nm2": 3.79, "r²SCAN": {"site_without_the_guest": {"neighbours": "14 Cu at a mean 2.78 Å", "Voronoi_volume_A3": 14.5}, "guest_off_that_site_A": 0.76, "guest_to_neighbours_A": {"Cu": [2.42, 2.43, 2.45, 2.45, 2.51, 2.55, 2.56, 2.6]}, "guest_Voronoi_volume_A3": 14.4, "largest_move_of_the_host_A": 0.14, "guest_Bader_charge_e": -0.73, "segregation_energy_eV": -0.51}}], "lowest_form": {"segregation_energy_eV": {"r²SCAN": -1.04, "PBEsol": -0.94, "RPBE": -0.86}, "agreement": "The methods agree on the sign. In r²SCAN, PBEsol and RPBE the boundary binds the guest. They span 0.18 eV, or 17% of the largest."}, "cohesion": {"method": "The cell is parted at the weakest cut that was found for the clean boundary (others may be as weak) by 13 Å of vacuum, with a dipole correction, and relaxed. The change in the work of separation is the guest's energy on the faces less that in its lowest form at the boundary (Rice and Wang's measure), so a positive one strengthens it and a negative one embrittles it. This is ideal brittle parting, with no plasticity, and it matters only as far as the guest gathers there. r²SCAN relaxed 4 of the potential's forms on the faces.", "lab_check": "This sort passed its lab check, of the sign of a guest's effect on cohesion in metals. Most of those measurements are loose, and the size of the change is unchecked.", "with_the_guest_in_its_lowest_form_on_or_just_under_either_face": {"form": "added, 1.1 Å beyond the outermost plane of a face", "r²SCAN": {"guest_to_neighbours_A": {"Cu": [2.25, 2.27, 2.27, 2.28]}, "largest_move_of_the_host_A": 0.15, "guest_Bader_charge_e": -0.72, "change_in_work_function_eV": 0.28, "segregation_energy_eV": -2.81}, "change_in_work_of_separation_eV_per_guest": {"r²SCAN": -1.77, "PBEsol": -1.64, "RPBE": -1.63}, "at_this_coverage": {"r²SCAN": {"J_m2": -0.36, "percent_of_the_clean_work": -12.9}}, "agreement": "The methods agree on the sign. In r²SCAN, PBEsol and RPBE it lowers the work of separation of the boundary. They span 0.14 eV, or 8% of the largest."}, "with_the_guest_left_where_that_cut_finds_it": {"form": "0.6 Å beyond the outermost plane of a face, with one Cu site left empty 3.7 Å away", "r²SCAN": {"site_without_the_guest": {"neighbours": "6 Cu at a mean 2.46 Å"}, "guest_off_that_site_A": 3.67, "guest_to_neighbours_A": {"Cu": [2.25, 2.27, 2.27, 2.27]}, "largest_move_of_the_host_A": 0.14, "guest_Bader_charge_e": -0.72, "change_in_work_function_eV": 0.22, "segregation_energy_eV": -2.71}, "change_in_work_of_separation_eV_per_guest": {"r²SCAN": -1.67, "PBEsol": -1.53, "RPBE": -1.55}, "at_this_coverage": {"r²SCAN": {"J_m2": -0.34, "percent_of_the_clean_work": -12.1}}, "agreement": "The methods agree on the sign. In r²SCAN, PBEsol and RPBE it lowers the work of this parting, which isn't the easiest. They span 0.14 eV, or 8% of the largest."}}, "structure": {"about": "The lowest form at the boundary, relaxed in r²SCAN, in Å, from the guest outwards. The boundary is normal to z.", "cell": [[5.363, -7.371, 0.0], [5.363, 7.371, 0.0], [0.0, 0.0, 23.923]], "atoms": "S 0.00 0.00 0.00; Cu -0.01 -0.11 2.26; Cu 0.00 -2.14 -0.95; Cu 1.79 -0.42 -1.48; Cu -1.80 -0.42 -1.48; Cu -0.01 2.08 1.21; Cu -0.01 1.41 -1.98; Cu 1.83 1.81 -0.31; Cu -1.85 1.81 -0.31; Cu 1.93 -1.73 1.45; Cu -1.94 -1.74 1.46; Cu -0.01 -0.84 -3.24; Cu 3.63 -0.02 0.10; Cu -3.65 -0.02 0.10; Cu -0.01 3.62 -0.62; Cu -0.01 -3.47 1.27; Cu 1.78 1.72 2.77; Cu -1.80 1.72 2.77; Cu -0.01 -2.19 3.46; Cu 1.78 -2.54 -2.78; Cu 1.78 0.92 -3.66; Cu -1.79 -2.55 -2.78; Cu -1.80 0.92 -3.66; Cu 1.77 -3.75 -0.59; Cu -1.79 -3.74 -0.59; Cu 3.56 -2.14 -0.94; Cu -3.58 -2.15 -0.95; Cu 3.58 1.37 -1.97; Cu 1.79 3.13 -2.38; Cu -3.60 1.37 -1.97; Cu 3.59 -0.03 2.41; Cu -1.81 3.13 -2.38; Cu -3.61 -0.03 2.41; Cu 3.59 2.11 1.25; Cu 1.77 -0.49 3.94; Cu -1.78 -0.49 3.94; Cu -3.60 2.11 1.25; Cu 1.74 3.86 1.24; Cu -1.76 3.86 1.24; Cu -0.01 1.29 4.40; Cu -0.01 3.53 3.10; Cu 3.55 -0.84 -3.19; Cu -0.01 -4.24 -2.37; Cu -3.57 -0.84 -3.19; Cu -0.01 2.66 -4.12; Cu 1.79 -3.80 3.12; Cu -1.81 -3.80 3.12; Cu -0.01 0.47 -5.38; Cu 1.78 -1.26 -4.95; Cu -1.80 -1.26 -4.95; Cu 3.59 -2.18 3.45; Cu -0.01 -2.98 -4.55; Cu -3.61 -2.18 3.45; Cu -0.01 4.81 -2.79; Cu -0.01 -5.59 -0.30; Cu -0.01 -0.88 5.69; Cu 3.56 1.34 4.46; Cu -3.58 1.34 4.46; Cu -0.01 5.75 1.28; Cu 1.77 3.07 4.86; Cu -1.79 3.07 4.86; Cu 1.78 -2.59 5.28; Cu -1.80 -2.59 5.28; Cu -0.01 -5.62 2.80; Cu 1.77 0.87 6.13; Cu -1.79 0.87 6.13; Cu 3.56 0.47 -5.37; Cu -3.59 0.46 -5.37; Cu 1.78 2.21 -5.83; Cu -0.01 -4.29 4.87; Cu -1.80 2.21 -5.83; Cu 1.77 -4.70 -4.12; Cu -1.79 -4.70 -4.12; Cu 1.78 4.39 -4.54; Cu -1.80 4.39 -4.55; Cu 3.55 -0.87 5.68; Cu -3.58 -0.87 5.68; Cu -0.01 -1.69 -6.70; Cu -0.01 2.62 6.58; Cu -0.01 6.92 -1.53; Cu -0.01 4.78 5.26; Cu 1.77 0.01 -7.11; Cu -1.80 0.01 -7.11; Cu 1.77 -3.41 -6.29; Cu -1.80 -3.41 -6.29; Cu -0.01 -6.45 -3.66; Cu -0.01 3.96 -6.29; Cu -0.01 -3.01 7.03; Cu -0.01 1.75 -7.52; Cu 1.77 -1.29 7.43; Cu -1.80 -1.29 7.43; Cu 3.56 -1.69 -6.70; Cu -3.60 -1.69 -6.70; Cu -0.02 -5.16 -5.84; Cu -0.01 6.11 -4.93; Cu -0.02 0.44 7.85; Cu -0.01 6.91 4.01; Cu 1.78 -4.74 6.60; Cu -1.81 -4.74 6.60; Cu 1.77 4.36 7.02; Cu -1.79 4.36 7.02; Cu 3.56 1.75 -7.52; Cu -3.59 1.75 -7.52; Cu 3.56 0.44 7.85; Cu -3.59 0.44 7.85; Cu 1.77 2.19 8.30; Cu -1.80 2.19 8.31; Cu -0.02 -3.81 -7.99; Cu -0.02 -0.50 -8.87; Cu 5.35 0.00 -7.11; Cu 1.77 3.56 -7.99; Cu -0.01 -6.48 6.15; Cu -1.80 3.56 -7.99; Cu 1.77 -2.11 -8.53; Cu -1.81 -2.11 -8.53; Cu -0.02 -1.71 9.18; Cu 1.77 1.35 -9.19; Cu -1.81 1.35 -9.19; Cu 3.56 -0.50 -8.87; Cu 1.78 -3.43 8.77; Cu -1.81 -3.43 8.77; Cu -3.59 -0.50 -8.87; Cu -0.01 6.09 7.42; Cu -0.02 3.94 8.76; Cu 1.77 -0.01 9.59; Cu -1.81 -0.01 9.59; Cu -0.01 -5.18 8.31; Cu 3.56 -1.71 9.18; Cu -3.59 -1.71 9.18; Cu -0.02 5.26 -8.53; Cu -0.02 3.13 -9.57; Cu -0.02 1.74 10.00; Cu 1.77 -4.24 -9.57; Cu -1.81 -4.24 -9.57; Cu 3.56 1.74 10.00; Cu -3.59 1.74 10.00; Cu -0.02 0.99 -10.72; Cu 1.77 -0.82 -10.72; Cu -1.81 -0.82 -10.72; Cu 5.35 0.00 9.58; Cu -0.02 -6.03 -9.19; Cu -0.02 -2.67 -10.72; Cu -0.02 -3.82 10.47; Cu 1.77 3.55 10.46; Cu -1.80 3.55 10.46; Cu 3.56 0.99 -10.72; Cu 1.77 -2.11 11.01; Cu -1.81 -2.11 11.00; Cu -3.59 0.99 -10.72; Cu -0.02 -0.50 11.35; Cu 1.77 4.70 -10.72; Cu -1.81 4.70 -10.72; Cu 1.77 1.35 11.67; Cu -1.81 1.35 11.67; Cu 3.56 -0.50 11.35; Cu -3.59 -0.50 11.35; Cu -0.02 5.26 11.00; Cu -0.02 3.13 -11.88; Cu -0.02 6.55 -10.72; Cu 1.77 -4.24 -11.88; Cu -1.81 -4.24 -11.88; Cu -0.02 -6.03 11.67"}, "run_times": ["relaxations with the learned potential PET-MAD, which propose the guest's sites, 3 runs (108 to 162 atoms): 130 to 324 s each on 16 vCPUs (AMD EPYC).", "r²SCAN relaxation, 15 runs (108 to 163 atoms): 79 to 367 s each on 8 vCPUs (AMD EPYC, Intel Xeon).", "r²SCAN single point, with a search for lower electronic states, in the DFT code, 8 runs (108 to 163 atoms): 354 to 1,336 s each on 16 vCPUs (AMD EPYC, Intel Xeon).", "r²SCAN single point, with a search for lower electronic states, in the DFT code, 5 runs (108 to 163 atoms): 29 to 86 s each on one H200.", "PBEsol stresses of the perfect crystal, for its lattice, in the DFT code (1 atoms): 4 s on 16 vCPUs (AMD EPYC).", "PBEsol single point, with a search for lower electronic states, in the DFT code, 2 runs (108 atoms): 319 to 324 s each on 8 vCPUs (AMD EPYC).", "RPBE stresses of the perfect crystal, for its lattice, in the DFT code (1 atoms): 5 s on 16 vCPUs (AMD EPYC).", "RPBE single point, with a search for lower electronic states, in the DFT code, 2 runs (108 atoms): 350 to 466 s each on 8 vCPUs (AMD EPYC).", "PBEsol single point, with a search for lower electronic states, in the DFT code, 3 runs (162 to 163 atoms): 382 to 1,464 s each on 16 vCPUs (AMD EPYC, Intel Xeon).", "RPBE single point, with a search for lower electronic states, in the DFT code, 2 runs (162 atoms): 520 to 647 s each on 16 vCPUs (AMD EPYC, Intel Xeon).", "r²SCAN relaxation, 2 runs (162 atoms): 13 s each on one H200.", "r²SCAN relaxation, 4 runs (162 to 163 atoms): 145 to 191 s each on 16 vCPUs (AMD EPYC, Intel Xeon).", "PBEsol single point, with a search for lower electronic states, in the DFT code, 2 runs (162 atoms): 30 to 31 s each on one H200.", "RPBE single point, with a search for lower electronic states, in the DFT code, 3 runs (162 to 163 atoms): 31 to 32 s each on one H200."]}